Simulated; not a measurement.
{"formula": "Fr3Pb2F7", "space_group": "I4/mmm", "property": "electric field gradients and quadrupole couplings", "method": {"name": "r²SCAN", "program": "dft", "known_error": "In our tests on 74 crystals, 83 quadrupole couplings of various elements lay typically 10% from the measured ones, and within 25% four times in five, though small ones can be far off."}, "notes": ["The gradients are for atoms at rest. Vzz is the tensor's principal value of largest size. A site's number counts its element's sites in the structure's order.", "Spin–orbit coupling is left out, which can move the gradients at and beside Pb. In our tests it moved some heavy elements' by next to nothing, and Bi's in Bi₂Se₃ by over half.", "We haven't compared a gradient at Fr1, Fr2 and Pb with measurement, so the known error doesn't cover it.", "The remaining notes are on the crystal's structure and ground state.", "Nearly all the compounds of Fr from which the hull is built are copies of like elements' compounds, so a missing competing phase is likelier than usual.", "Without spin–orbit coupling, the gap in r²SCAN of a halide of Tl or Pb is typically about 10% too narrow.", "With spin–orbit coupling a gap in r²SCAN is usually too narrow, so it needn't be nearer the real one than the gap without."], "structure": {"cell": {"a": 4.851, "c": 24.954}, "sites": [["Fr", "2a", 0, 0, 0], ["Fr", "4e", 0, 0, 0.1866], ["Pb", "4e", 0, 0, 0.4015], ["F", "2b", 0, 0, 0.5], ["F", "4e", 0, 0, 0.3053], ["F", "8g", 0, 0.5, 0.0979]], "relaxed_in": "r²SCAN", "starting_structure": "a guess, made by putting other elements into another crystal's structure, with its cell estimated from like compounds, by learned potentials and a fit to DFT's volumes"}, "values": {"sites": {"Fr1": {"Vzz_1e21_V_per_m2": 2.87, "asymmetry": 0.0}, "Fr2": {"Vzz_1e21_V_per_m2": -11.8, "asymmetry": 0.0}, "Pb": {"Vzz_1e21_V_per_m2": -4.14, "asymmetry": 0.0}, "F1": {"Vzz_1e21_V_per_m2": 3.51, "asymmetry": 0.0, "Vzz_axis": "along c (towards a neighbouring Pb)"}, "F2": {"Vzz_1e21_V_per_m2": 1.95, "asymmetry": 0.0, "Vzz_axis": "along c (towards a neighbouring Pb)"}, "F3": {"Vzz_1e21_V_per_m2": 3.98, "asymmetry": 0.06, "Vzz_axis": "at right angles to c (towards a neighbouring Pb)"}}}, "ground_state": {"method": "r²SCAN", "program": "dft", "energy_above_hull_meV_per_atom": 1, "magnetic_order": "none"}, "notes_on_the_results": {"notes": ["By Löwdin's projections, F1's p orbital along the axis of Vzz holds 1.82 electrons, and the two across it 1.94 each on average; F2's p orbital along the axis of Vzz holds 1.87 electrons, and the two across it 1.95 each on average; F3's p orbital along the axis of Vzz holds 1.82 electrons, and the two across it 1.94 each on average. These counts move charge from anions to cations, so they compare only between sites with like neighbours, and to about 0.03 electron. In our tests an imbalance of under 0.2 electron followed the gradient poorly."]}, "run_times": {"this_property": ["r²SCAN single point with electric field gradients (12 atoms, 128 k-points): 15 s on 4 vCPUs (Intel Xeon).", "r²SCAN single point (12 atoms, 128 k-points): 45 s on 4 vCPUs (Intel Xeon).", "Together these used 4.0 vCPU-minutes."]}}